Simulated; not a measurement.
{"formula": "CaFeIrC2", "space_group": "Cm", "property": "plasma frequency and Fermi velocity", "method": {"name": "r²SCAN", "program": "The DFT code and BoltzTraP2 26.3.1", "known_error": "In our tests on 28 metals, its plasma frequencies missed the measured ones by 13% in the median and were mostly too high, most of all in the magnets Fe and FeSn, at 1.7 and 2.6 times the measured."}, "notes": ["BoltzTraP2 interpolated the bands from 431 irreducible k-points. The sums over the Fermi surface are at 300 K, without spin–orbit coupling. The plasma frequency is Drude's, unscreened. All electrons are taken to have one mean free path λ, which isn't calculated. Correlations that make electrons heavier are left out.", "These are the figures of the magnetic order that is given, and can change much with that order.", "The remaining notes are on the crystal's structure and ground state.", "r²SCAN can give a metal moments that are too large, or that the real one lacks, and can choose the wrong order."], "caution": "The crystal's structure or ground state is in some doubt; see the notes after the results.", "values": {"plasma_frequency_eV": 1.91, "rms_fermi_velocity_1e5_m_per_s": 2.88, "resistivity_times_mean_free_path_1e-16_ohm_m2": 41.4, "lowest_plasma_frequency_eV": 1.32, "highest_plasma_frequency_eV": 2.15, "resistivity_times_mean_free_path_along_best_axis_1e-16_ohm_m2": 34.3, "resistivity_times_mean_free_path_along_worst_axis_1e-16_ohm_m2": 62.0}, "structure": {"cell": {"a": 10.788, "b": 3.521, "c": 3.713, "beta": 107.14}, "sites": [["Ca", "2a", 0, 0, 0], ["Fe", "2a", 0.2337, 0, 0.7317], ["Ir", "2a", 0.7583, 0, 0.2496], ["C", "2a", 0.3446, 0, 0.2301], ["C", "2a", 0.6631, 0, 0.6421]], "relaxed_in": "r²SCAN", "starting_structure": "a guess, made by putting other elements into a structure that a learned potential had relaxed, and scaling its cell"}, "ground_state": {"method": "r²SCAN", "program": "dft", "energy_above_hull_meV_per_atom": 395, "magnetic_order": "antiferromagnetic"}, "notes_on_the_results": {"notes": ["The plasma frequency is 2.15 eV along b, 2.13 at 6° from c and 1.32 at 6° from the normal to the bc plane, with a root mean square of 1.91. On their own k-mesh, these sums have 0.23 states per eV and atom at the Fermi level.", "The resistivity times λ is 34.3 × 10⁻¹⁶ Ω m² along b, 36.8 at 10° from c and 62.0 at 10° from the normal to the bc plane, with a harmonic mean of 41.4.", "The remaining notes are on the crystal's structure and ground state.", "The crystal's relaxation began in space group I-4m2 with 5 atoms in the primitive cell, and didn't keep that symmetry.", "Against the structure on which the magnetic orders were first compared, the lowest one's relaxation strains the crystal by up to 4.1% and shifts atoms by up to 0.31 Å."]}, "run_times": {"this_property": ["r²SCAN single point with band energies, 3 runs (10 atoms, 800 k-points, spin-polarised): from 34 s (bands at 181 k-points) to 62 s (bands at 431 k-points) on 16 vCPUs (AMD EPYC), summing to 2.4 min.", "BoltzTraP2, band interpolation and Boltzmann transport, 2 runs (10 atoms, 10 bands): 4 s (181 irreducible k-points) and 5 s (431 irreducible k-points) on 4 vCPUs (AMD EPYC).", "Together these used 38 vCPU-minutes."]}}